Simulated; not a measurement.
{"formula": "Ba2WN3", "space_group": "P-1", "property": "orbital make-up of the electronic states", "method": {"name": "r²SCAN, with Löwdin's projections of the states", "program": "our DFT code", "known_error": "In our tests on 61 crystals, our DFT code and VASP agreed within 0.05 eV on a centre and 1 point on a share nine times in ten, but another choice of orbitals often changes a share by 10 to 60% of itself, and typically moves a centre by 0.1 eV, or by 0.3 for an early metal's d and 0.7 for a metal's p."}, "notes": ["Our DFT code projects the states on free atoms' orbitals, made orthogonal by Löwdin's method, and our own script averages over energy, so counts and shares are approximate.", "A shell's centre is the mean energy of the middle 80% of its filled states, over all its element's atoms, and its marks are the means around their 10% and 90% points. Its count includes its share of the bonds, so a formally empty shell has one too.", "What a shell has below the lowest energy that is counted, as in the 2s bands of N, O and F, is left out, so its count can be short.", "Energies are from the valence-band top, and states are counted down to −12 eV, or −17 for Ba 5p. A shell may have gaps between its marks, so its centre is a mean and needn't be a level. Weight in a distant band can pull a mark far out, and the centre too.", "The shares of the highest filled and the lowest empty state are means over any states that are degenerate with them. Those within 0.3 eV can differ, since a flatter band nearby can outweigh that state.", "The rest of the states lies in shells that aren't named, such as most elements' outer s, or in no orbital, as between the atoms. Most metals' empty p shells aren't projected on, so their neighbours' counts and shares take in part of that weight.", "The empty d shell of Ba is projected on for the shares, and not for the counts.", "The d shell of Ba is wide enough to take in part of the neighbours' states, so its weight in the filled states can be too high.", "These states are calculated without spin–orbit coupling, which would split Ba 5p and W 5d."], "values": {"filled_shells": {"Ba 5p": {"electrons_per_atom": 6.0, "centre_eV": -13.32, "lower_mark_eV": -14.7, "upper_mark_eV": -12.5}, "W 5d": {"electrons_per_atom": 3.8, "centre_eV": -3.92, "lower_mark_eV": -5.2, "upper_mark_eV": -0.5}, "N 2p": {"electrons_per_atom": 4.3, "centre_eV": -3.24, "lower_mark_eV": -4.9, "upper_mark_eV": -1.9}}, "shares_within_0.3_eV_of_the_valence_band_top_percent": {"W 5d": 55, "Ba 5d": 18, "N 2p": 14, "the rest": 13}, "shares_within_0.3_eV_of_the_conduction_band_bottom_percent": {"Ba 5d": 68, "W 5d": 19, "N 2p": 8, "the rest": 4}, "shares_of_the_highest_filled_state_percent": {"W 5d": 56, "N 2p": 16, "Ba 5d": 14, "the rest": 14}, "shares_of_the_lowest_empty_state_percent": {"Ba 5d": 70, "W 5d": 19, "N 2p": 7, "the rest": 4}}, "structure": {"cell": {"a": 6.198, "b": 6.434, "c": 7.248, "alpha": 72.55, "beta": 68, "gamma": 63.55}, "sites": [["Ba", "2i", 0.0787, 0.192, 0.1799], ["Ba", "2i", 0.3423, 0.57, 0.292], ["W", "2i", 0.3552, 0.0601, 0.6888], ["N", "2i", 0.1132, 0.3509, 0.75], ["N", "2i", 0.3178, 0.915, 0.496], ["N", "2i", 0.4099, 0.8373, 0.9103]], "relaxed_in": "r²SCAN", "starting_structure": "a guess, made by putting other elements into a known structure and scaling its cell"}, "ground_state": {"method": "r²SCAN", "program": "our DFT code", "energy_above_hull_meV_per_atom": 1, "magnetic_order": "none"}, "notes_on_the_results": {"notes": ["The highest energy at which Ba 5p holds most of the states is −12.37 eV, and the next band begins 6.90 eV above that.", "The remaining notes are on the crystal's structure and ground state.", "At its size, the gap in r²SCAN is typically 20 to 40% too narrow, by our tests, and can be under half the real one."]}, "run_times": {"this_property": ["Our DFT code, r²SCAN single point with density of states, 2 runs (12 atoms, 150 k-points, 990-point k-mesh for the density of states): 60 s each on 16 vCPUs (AMD EPYC).", "Of these, the runs added for the analysis of the shells (methods run: r²SCAN) used 16 vCPU-minutes.", "Of these, the runs added for the analysis of the band edges (methods run: r²SCAN) used 16 vCPU-minutes.", "A calculation may also rest on runs that weren't added for it."]}}